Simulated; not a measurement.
{"formula": "V2W7", "space_group": "P-3m1", "property": "orbital make-up of the electronic states", "method": {"name": "r²SCAN, with Löwdin's projections of the states", "program": "our DFT code", "known_error": "In our tests on 61 crystals, our DFT code and VASP agreed within 0.05 eV on a centre and 1 point on a share nine times in ten, but another choice of orbitals often changes a share by 10 to 60% of itself, and typically moves a centre by 0.1 eV, or by 0.3 for an early metal's d and 0.7 for a metal's p."}, "notes": ["Our DFT code projects the states on free atoms' orbitals, made orthogonal by Löwdin's method, and our own script averages over energy, so counts and shares are approximate.", "A shell's centre is the mean energy of the middle 80% of its filled states, over all its element's atoms, and its marks are the means around their 10% and 90% points. Its count includes its share of the bonds, so a formally empty shell has one too.", "Energies are from the Fermi level, and states are counted down to −17 eV. A shell may have gaps between its marks, so its centre is a mean and needn't be a level. Weight in a distant band can pull a mark far out, and the centre too.", "Densities of states are of both spins, and are converged to about 5%, except beside narrow peaks and in dips. Those at the Fermi level are averaged over about 0.1 eV, so beside a steep edge they take in its tail.", "The rest of the states lies in shells that aren't named, such as most elements' outer s, or in no orbital, as between the atoms. Most metals' empty p shells aren't projected on, so their neighbours' counts and shares take in part of that weight.", "These states are calculated without spin–orbit coupling, which would split W 5d."], "structure": {"cell": {"a": 4.425, "c": 8.123}, "sites": [["V", "2d", "1/3", "2/3", 0.2214], ["W", "1a", 0, 0, 0], ["W", "2c", 0, 0, 0.332], ["W", "2d", "1/3", "2/3", 0.5565], ["W", "2d", "1/3", "2/3", 0.8887]], "relaxed_in": "r²SCAN", "starting_structure": "a guess, made by putting other elements into another crystal's structure, and relaxing or resizing it with learned potentials"}, "values": {"filled_shells": {"V 3d": {"electrons_per_atom": 3.9, "centre_eV": -1.85, "lower_mark_eV": -4.3, "upper_mark_eV": -0.6}, "W 5d": {"electrons_per_atom": 5.0, "centre_eV": -2.78, "lower_mark_eV": -4.9, "upper_mark_eV": -1.0}}, "states_at_the_fermi_level_per_eV_per_atom": 0.38, "mean_states_per_eV_per_atom_in_ranges_from_the_fermi_level": {"−1.5 to 0 eV": 0.97, "−0.3 to 0 eV": 0.38, "0 to 0.3 eV": 0.37, "0 to 1.5 eV": 0.56}, "shares_at_the_fermi_level_percent": {"W 5d": 51, "V 3d": 28, "the rest": 20}, "states_at_the_fermi_level_per_eV_per_atom_of_its_element": {"V 3d": 0.49, "W 5d": 0.25}}, "ground_state": {"method": "r²SCAN", "program": "our DFT code", "energy_above_hull_meV_per_atom": 0, "magnetic_order": "none"}, "notes_on_the_results": {"notes": ["Within 1.5 eV of the Fermi level the density of states, per eV and atom and averaged over about 0.1 eV, is highest (1.60) at −1.30 eV. Within 1.5 eV of the Fermi level it is lowest (0.36) at +0.10 eV."]}, "run_times": {"this_property": ["Our DFT code, r²SCAN single point with density of states (9 atoms, 405 k-points, 2,312-point k-mesh for the density of states): 17 s on 16 vCPUs (AMD EPYC)."]}}